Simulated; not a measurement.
{"property": "nucleation of a metal on a surface: a small cluster, flat against heaped", "metal": "Ir", "atoms": 3, "substrate": "monolayer WSe₂", "series": ["Ir clusters on monolayer WSe₂, by the number of atoms", "Clusters of 3 atoms on monolayer WSe₂, by the metal", "Clusters of 3 Ir atoms, by the substrate"], "slab": "It's one free-standing layer. Its cell has 48 atoms.", "method": "Plane-wave PAW DFT, with a dipole correction, a 2×2 k-mesh and 0.03 eV of Gaussian smearing, from which the energies are extrapolated to none. r²SCAN+rVV10 (cutoff 570 eV) chose the structures. PBEsol (420 eV) and rev-vdW-DF2 (420 eV) relaxed those again wherever they give a value, with no wider search. Each of these has its own lattice constant. In the DFT code each final energy had a search for lower electronic states with collinear spins, which doesn't try every magnetic order. There is no spin–orbit, zero-point or thermal term, and no vibrations were calculated. The free atom is in each method's lowest state, which needn't be the real atom's.", "search": "The learned potentials PET-MAD-S v1.6.0 and PET-OMat-S v1.0.0 (with D3) and a third one relaxed 370 random, grown and altered starts, and any that split or came within 4.3 Å of its periodic image was dropped. r²SCAN+rVV10 at 450 eV on a 1×1 k-mesh shifted off Γ began to relax 18 of their low structures, and went on with 7, of which 4 had the full settings. A potential also chose some of the relaxations' steps, but every structure here ends on DFT's own forces (at most 0.06 eV/Å, or 0.08 in the other relaxed methods).", "definitions": "A cluster is heaped if an atom sits on top of others, or stands over 1.2 Å above one and clearly further from the slab, so an upright one counts. Any other is called flat, and can be tilted, puckered or even three-dimensional. Either may be a saddle. One under which a bond of the slab has parted counts apart, as reacted. Reactions, alloying and defects weren't searched for. But for their difference, the energies are of the lower of flat and heaped, and a positive binding is a gain.", "known_errors": "This method missed our own marks against measurements. In r²SCAN+rVV10, dimers' binding on metals had a median error of 47% (0.09 eV; always guessing the measured median gives 34%), too strong in 6 of 14, with the right sign in 10 of 11 changes over 0.1 eV. Lone atoms' binding, nearly all on metals, had a median error of 26% (0.53 eV; always guessing the measured median gives 15%), too strong in 21 of 26, with the right sign in 48 of 62 changes over 0.1 eV. Whether the flat cluster of six is the lower gave the observed wetting in 50 of 59 pairs, and wrongly said 'wets' in 9 and 'does not wet' in 0, while guessing that metals alone are wetted gets 50. No nitride, silica or passivated face was among these. A search of twice the effort from another seed, on 25 random pairs of this sort, ended over 0.1 eV lower for 8 of 129 structures and as much higher for 1 (by at most 1.2 eV, or 11% of that one's binding against free atoms). It found 6 forms that the first hadn't, and missed 3. With a denser mesh (and a metal one layer thicker) or a wider sheet, the binding per atom of 12 clusters of four against free atoms moved by at most 0.09 eV (2%). Heaped less flat moved by at most 0.11 eV (10% of its mean size), but for one case whose new search missed the lowest heap, by 2.0 eV.", "doubts": ["Some of these results are doubtful; see the notes after them."], "note": "Its flat form's atoms differ in height by 1.0 Å, so that form isn't a level layer.", "energies_eV": {"heaped less flat, for the whole cluster (positive if flat is lower)": {"r²SCAN+rVV10": -0.66, "PBEsol": -0.48, "rev-vdW-DF2": -0.57}, "binding per atom, against lone adatoms": {"r²SCAN+rVV10": 1.24, "PBEsol": 1.1, "rev-vdW-DF2": 1.22}, "binding of the last atom, against a lone adatom": {"r²SCAN+rVV10": 2.41, "PBEsol": 2.41, "rev-vdW-DF2": 2.5}, "energy per atom over the bulk metal": {"r²SCAN+rVV10": 3.8, "PBEsol": 3.82, "rev-vdW-DF2": 3.65}, "binding per atom, against free atoms": {"r²SCAN+rVV10": 3.78, "PBEsol": 4.55, "rev-vdW-DF2": 4.06}}, "agreement_on_the_sign": {"heaped less flat, for the whole cluster (positive if flat is lower)": "all 3 methods agree", "binding per atom, against lone adatoms": "all 3 methods agree"}, "structures_in_r²SCAN+rVV10": {"surface_cell_ang": [[13.2, 0.0], [6.6, 11.43]], "flat": {"shape": "planar", "raised_atoms": 0, "distances_between_neighbours_ang": [2.38, 2.51, 2.63], "each_atom's_nearest_in_the_slab_ang": ["Se 2.36", "Se 2.31, Se 2.35, Se 2.49", "Se 2.43"], "heights_over_the_clean_slab's_highest_atom_but_H_ang": [2.18, 1.19, 2.14], "largest_move_of_a_slab_atom_but_H_ang": 0.25, "bader_charge_e": -0.19, "atoms'_Hirshfeld_moments_muB": [0.3, 0.0, 0.6], "moment_of_the_cell_muB": 1.0, "highest_filled_and_lowest_empty_level_on_the_mesh_from_the_vacuum_eV": [-4.66, -4.04], "binding_within_the_cluster_lifted_off_and_frozen_eV": 7.56, "binding_of_that_frozen_cluster_to_the_slab_eV": 3.11, "distance_to_its_periodic_image_ang": 11.0, "atoms_from_its_middle_ang": ["Ir -0.53 1.30 0.35", "Ir 1.35 -0.24 -0.65", "Ir -0.82 -1.06 0.30"], "nearest_slab_atoms_ang": ["Se -0.13 0.97 -1.95", "Se 1.72 -2.28 -1.75", "Se -1.61 -2.03 -1.78", "Se 3.33 0.82 -1.74", "W 1.64 -0.17 -3.46"]}, "heaped": {"shape": "planar", "raised_atoms": 1, "distances_between_neighbours_ang": [2.32, 2.39, 2.57], "each_atom's_nearest_in_the_slab_ang": ["Se 2.52", "Se 2.39, Se 2.39, Se 2.44", "Se 4.03"], "heights_over_the_clean_slab's_highest_atom_but_H_ang": [2.22, 1.32, 3.64], "largest_move_of_a_slab_atom_but_H_ang": 0.2, "bader_charge_e": -0.12, "atoms'_Hirshfeld_moments_muB": [0.7, 0.3, 1.6], "moment_of_the_cell_muB": 3.0, "highest_filled_and_lowest_empty_level_on_the_mesh_from_the_vacuum_eV": [-4.72, -4.12], "binding_within_the_cluster_lifted_off_and_frozen_eV": 7.82, "binding_of_that_frozen_cluster_to_the_slab_eV": 3.52, "distance_to_its_periodic_image_ang": 11.2, "atoms_from_its_middle_ang": ["Ir -0.02 1.41 -0.17", "Ir 0.00 -0.99 -1.07", "Ir 0.02 -0.42 1.24"], "nearest_slab_atoms_ang": ["Se -1.83 -0.12 -2.34", "Se 1.83 -0.12 -2.34", "Se 0.00 -3.09 -2.32", "Se 0.00 2.62 -2.38", "W 0.00 -1.12 -3.98"]}}, "lone_adatom": {"binding_against_the_free_atom_eV": {"r²SCAN+rVV10": 2.54, "PBEsol": 3.45, "rev-vdW-DF2": 2.84}, "in_r²SCAN+rVV10": {"each_atom's_nearest_in_the_slab_ang": ["Se 2.34, Se 2.34, Se 2.34"], "heights_over_the_clean_slab's_highest_atom_but_H_ang": [1.13], "largest_move_of_a_slab_atom_but_H_ang": 0.23, "bader_charge_e": -0.11, "atoms'_Hirshfeld_moments_muB": [0.6], "moment_of_the_cell_muB": 1.0, "highest_filled_and_lowest_empty_level_on_the_mesh_from_the_vacuum_eV": [-4.82, -4.46]}}, "free_atom's_unpaired_electrons": {"r²SCAN+rVV10": 3.0, "PBEsol": 3.0, "rev-vdW-DF2": 3.0, "HSE06+D3(BJ)": 3.0}, "bulk_metal_cohesive_energy_eV": {"r²SCAN+rVV10": 7.58, "PBEsol": 8.38, "rev-vdW-DF2": 7.71}, "clean_slab_in_r²SCAN+rVV10": {"band_edges_from_the_vacuum_on_a_3x3_mesh_through_Gamma_eV": [-5.35, -3.64]}, "other_runs": "Those of the lone adatom, the clean slab and the other references are in this pair's record of two atoms, and each smaller cluster's in its own.", "notes_on_the_results": {"doubts": ["With 2 Ir a reacted structure lies lower in r²SCAN+rVV10, so the intact ones that the energies use are only metastable."]}, "run_times": ["relaxations with a learned potential, and not DFT, 4 runs (51 atoms): 1 to 12 s each on one shared H100.", "search for a cluster's structures on the learned potential PET-MAD-S v1.6.0 (51 atoms): 142 s on 8 vCPUs (AMD EPYC).", "search for a cluster's structures on the learned potential PET-OMat-S v1.0.0 (51 atoms): 155 s on 8 vCPUs (Intel Xeon).", "r²SCAN+rVV10 points of a first look at a cluster, in the DFT code, 10 runs (51 atoms): 149 to 460 s each on 8 vCPUs (AMD EPYC, Intel Xeon).", "r²SCAN+rVV10 points of a first look at a cluster (first steps chosen on PET-MAD-S v1.6.0, corrected to them), in the DFT code, 3 runs (51 atoms): 241 to 798 s each on 8 vCPUs (AMD EPYC, Intel Xeon).", "r²SCAN+rVV10 points of a first look at a cluster (first steps chosen on PET-OMat-S v1.0.0, corrected to them), in the DFT code, 5 runs (51 atoms): 154 to 483 s each on 8 vCPUs (AMD EPYC, Intel Xeon).", "r²SCAN+rVV10 points that relax a cluster, in the DFT code, 2 runs (51 atoms): 56 to 116 s each on 8 vCPUs (AMD EPYC).", "r²SCAN+rVV10 points that relax a cluster (first steps chosen on PET-MAD-S v1.6.0, corrected to them), in the DFT code, 3 runs (51 atoms): 66 to 801 s each on 8 vCPUs (AMD EPYC, Intel Xeon).", "r²SCAN+rVV10 points that relax a cluster (first steps chosen on PET-OMat-S v1.0.0, corrected to them), in the DFT code, 2 runs (51 atoms): 261 to 298 s each on 8 vCPUs (AMD EPYC).", "r²SCAN+rVV10 points that relax a cluster, with the search for lower states, in the DFT code, 2 runs (51 atoms): 836 to 1,102 s each on 16 vCPUs (AMD EPYC).", "r²SCAN+rVV10 points that relax a cluster, with the search for lower states (first steps chosen on PET-MAD-S v1.6.0, corrected to them), in the DFT code (51 atoms): 590 s on 16 vCPUs (AMD EPYC).", "r²SCAN+rVV10 points that relax a cluster, with the search for lower states (first steps chosen on PET-OMat-S v1.0.0, corrected to them), in the DFT code (51 atoms): 602 s on 16 vCPUs (AMD EPYC).", "PBEsol points that relax a cluster, with the search for lower states (first steps chosen on PET-MAD-S v1.6.0, corrected to them), in the DFT code (51 atoms): 379 s on 16 vCPUs (Intel Xeon).", "rev-vdW-DF2 points that relax a cluster, with the search for lower states (first steps chosen on PET-MAD-S v1.6.0, corrected to them), in the DFT code (51 atoms): 336 s on 16 vCPUs (AMD EPYC).", "r²SCAN+rVV10 single points of a cluster lifted off its slab, with the search for lower states, in the DFT code, 2 runs (3 atoms): 510 to 990 s each on 8 vCPUs (Intel Xeon).", "PBEsol points that relax a cluster, with the search for lower states, in the DFT code (51 atoms): 335 s on 16 vCPUs (AMD EPYC).", "rev-vdW-DF2 points that relax a cluster, with the search for lower states, in the DFT code (51 atoms): 255 s on 16 vCPUs (AMD EPYC)."]}